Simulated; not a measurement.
{"subject": "Diffusion of the Ru vacancy along the coincidence interface of RuAl(110) with Si-terminated 3C-SiC(111)", "series": ["Vacancies, alone or with a guest, diffusing along the coincidence interface of RuAl(110) with Si-terminated 3C-SiC(111), in which the moving element changes", "Diffusion of the Ru vacancy along interfaces of RuAl (CsCl type), in which the liner or cap changes"], "method": "Plane-wave PAW r²SCAN, at a cutoff of 450 eV, with no spin–orbit coupling, zero-point energy, tunnelling or entropy. The periodic cell has 316 sites and one defect, 12.3 Å from its images. Its size is fixed, as are the atoms at its second interface, 12.6 Å away through the RuAl and 10.4 Å on the other side. The perfect crystal's cell has 128 sites, and meshes that are about as dense. A learned potential proposed the defect's forms and the hops between them, some of several atoms at once, from 4.5 Å into the RuAl, where heights are negative, to 1.0 Å beyond the interface. An optimiser of ours then relaxed on r²SCAN's forces the forms that might be lowest, and the forms and saddles of the lowest routes, aiming at 0.03 eV/Å, on 3 k-points and with a Gaussian smearing of 0.25 eV. Those runs had no spin. Hops in which atoms pass from site to site in a ring round the cell, or that take an antisite about half its width from the rest of the defect, were left out. Each relaxed hop was traced from end to end, in steps that move no atom by more than about 1 Å, so a short one may have no points but its ends and its top. No frequencies were calculated. Each energy is a single point on 15 k-points, with a search for lower electronic states, extrapolated from a smearing of 0.15 eV. There the program solves a few k-points and interpolates to the rest, and the search's trials take a coarser mesh. The other methods are such single points on r²SCAN's deciding structures, on 15 k-points, scaled to their own volume of RuAl: PBEsol (390 eV, lengths × 0.9975) and RPBE (390 eV, lengths × 1.0131). Lengths, charges and moments are r²SCAN's. A route is a chain of hops that carries the defect on without end, at least partly along the named direction, and its migration barrier is its highest point over that defect's lowest form. Either element could hop into the vacancy, making antisites near it (up to three in the search's starts), so the defect is any such group that lacks one Ru atom, and it travels whole. Routes that need a second vacancy are left out. The clean interface has the crystal's composition, and a strongly bound defect may mean that a real one doesn't. Each migration barrier counts from the lowest state in its own cell, so where the interface binds the mover it can have a higher one than the crystal and still carry more.", "known_errors": "In random cases without a gap, a second search, twice as hard and on another potential, changed the easiest direction's value by 0.03 eV on average (2% of the mean value), and by over 0.1 eV in 4 of 32, and the other direction's by 0.02 eV on average (1% of the mean value), and by over 0.1 eV in 3 of 32. In tests, mostly of metals' grain boundaries, a new search in a cell of about twice the area changed the easiest direction's value by 0.15 eV on average (8% of the mean value), and by over 0.1 eV in 7 of 12, and the other direction's by 0.13 eV on average (6% of the mean value), and by over 0.1 eV in 3 of 11. One ordered boundary or interface at 0 K isn't a real one, which is more disordered and has many routes. ", "lab_check": "This sort missed its lab check, of activation energies along wires' interfaces. Differences between liners or caps were off by 0.39 eV, or 128% of their measured size. Real liners and caps are often amorphous, and ours are crystals.", "clean_interface": {"method": "r²SCAN", "surface_cells_of_wire_and_partner": [13, 20], "angle_between_their_shortest_lattice_vectors_deg": 16.1, "wire_strain_percent": 0, "partner_principal_strains_percent": [0.8, -1.3], "wire_thickness_A": 12.6, "partner_thickness_A": 10.4, "wire_atoms_in_a_full_layer": 26, "wire_atoms_added_at_the_interface": 0, "wires_outer_layers": [{"atoms": 26, "spacing_from_the_partners_first_layer_A": 2.27}], "pairs_across_the_interface": {"Al-C": {"shortest_A": 3.01}, "Al-Si": {"shortest_A": 2.57, "within_2.78_A": {"pairs_per_nm2": 5.5, "mean_A": 2.66}}, "Ru-C": {"shortest_A": 2.39, "within_2.66_A": {"pairs_per_nm2": 2.4, "mean_A": 2.45}}, "Ru-Si": {"shortest_A": 2.36, "within_3.08_A": {"pairs_per_nm2": 14.7, "mean_A": 2.55}}}, "work_of_separation_J_m2": 3.78, "work_of_parting_one_layer_within_the_wire_J_m2": 4.19, "found_by": "learned potentials' searches over translations and the number of the wire's formula units, with the lowest forms relaxed in r²SCAN. The orientation and termination were chosen, and the interface was kept sharp."}, "in_the_perfect_crystal": [{"defect": "the Ru vacancy", "searched": {"PET-MAD": {"starts": 131, "forms": 74, "paths": 24}, "r²SCAN": {"forms": 8, "paths": 1}}, "forms": [{"form": "A", "emptiest_Ru_site_before_it_was_emptied": {"neighbours_A": {"Al": [2.58, 2.58, 2.58, 2.58, 2.58, 2.58, 2.58, 2.58], "Ru": [2.98, 2.98, 2.98, 2.98, 2.98, 2.98]}, "next_atom_beyond_those_A": 4.22, "Voronoi_volume_A3": 13.3}, "nearest_atom_to_that_site_now_A": 2.6, "over_the_lowest_form_eV": {"r²SCAN": 0.0}}, {"form": "B", "antisites": ["Al on Ru, 4.2 Å from the empty site", "Ru on Al, 2.6 Å from the empty site"], "element_of_the_empty_site": "Ru", "emptiest_Ru_site_before_it_was_emptied": {"neighbours_A": {"Al": [2.58, 2.58, 2.58, 2.58, 2.58, 2.58, 2.58, 2.58], "Ru": [2.98, 2.98, 2.98, 2.98, 2.98, 2.98]}, "next_atom_beyond_those_A": 4.22, "Voronoi_volume_A3": 13.3}, "nearest_atom_to_that_site_now_A": 2.35, "over_the_lowest_form_eV": {"r²SCAN": 1.75}}, {"form": "C", "antisites": ["Al on Ru, 3.0 Å from the empty site", "Ru on Al, 4.9 Å from the empty site"], "element_of_the_empty_site": "Ru", "emptiest_Ru_site_before_it_was_emptied": {"neighbours_A": {"Al": [2.58, 2.58, 2.58, 2.58, 2.58, 2.58, 2.58, 2.58], "Ru": [2.98, 2.98, 2.98, 2.98, 2.98, 2.98]}, "next_atom_beyond_those_A": 4.22, "Voronoi_volume_A3": 13.3}, "nearest_atom_to_that_site_now_A": 2.6, "over_the_lowest_form_eV": {"r²SCAN": 1.79}}, {"form": "D", "antisites": ["Al on Ru, 3.0 Å from the empty site", "Ru on Al, 2.6 Å from the empty site"], "element_of_the_empty_site": "Ru", "emptiest_Ru_site_before_it_was_emptied": {"neighbours_A": {"Al": [2.58, 2.58, 2.58, 2.58, 2.58, 2.58, 2.58, 2.58], "Ru": [2.98, 2.98, 2.98, 2.98, 2.98, 2.98]}, "next_atom_beyond_those_A": 4.22, "Voronoi_volume_A3": 13.3}, "nearest_atom_to_that_site_now_A": 2.43, "over_the_lowest_form_eV": {"r²SCAN": 1.82}}, {"form": "E", "antisites": ["Al on Ru, 3.0 Å from the empty site", "Ru on Al, 2.6 Å from the empty site"], "element_of_the_empty_site": "Ru", "emptiest_Ru_site_before_it_was_emptied": {"neighbours_A": {"Al": [2.58, 2.58, 2.58, 2.58, 2.58, 2.58, 2.58, 2.58], "Ru": [2.98, 2.98, 2.98, 2.98, 2.98, 2.98]}, "next_atom_beyond_those_A": 4.22, "Voronoi_volume_A3": 13.3}, "nearest_atom_to_that_site_now_A": 2.35, "over_the_lowest_form_eV": {"r²SCAN": 1.84}}, {"form": "F", "antisites": ["Al on Ru, 5.2 Å from the empty site", "Ru on Al, 4.9 Å from the empty site"], "element_of_the_empty_site": "Ru", "emptiest_Ru_site_before_it_was_emptied": {"neighbours_A": {"Al": [2.58, 2.58, 2.58, 2.58, 2.58, 2.58, 2.58, 2.58], "Ru": [2.98, 2.98, 2.98, 2.98, 2.98, 2.98]}, "next_atom_beyond_those_A": 4.22, "Voronoi_volume_A3": 13.3}, "nearest_atom_to_that_site_now_A": 2.41, "over_the_lowest_form_eV": {"r²SCAN": 1.91}}, {"form": "G", "antisites": ["Al on Ru, 5.2 Å from the empty site", "Ru on Al, 2.6 Å from the empty site"], "element_of_the_empty_site": "Ru", "emptiest_Ru_site_before_it_was_emptied": {"neighbours_A": {"Al": [2.58, 2.58, 2.58, 2.58, 2.58, 2.58, 2.58, 2.58], "Ru": [2.98, 2.98, 2.98, 2.98, 2.98, 2.98]}, "next_atom_beyond_those_A": 4.22, "Voronoi_volume_A3": 13.3}, "nearest_atom_to_that_site_now_A": 2.3, "over_the_lowest_form_eV": {"r²SCAN": 1.95}}, {"form": "H", "antisites": ["Al on Ru, 5.2 Å from the empty site", "Ru on Al, 2.6 Å from the empty site"], "element_of_the_empty_site": "Ru", "emptiest_Ru_site_before_it_was_emptied": {"neighbours_A": {"Al": [2.58, 2.58, 2.58, 2.58, 2.58, 2.58, 2.58, 2.58], "Ru": [2.98, 2.98, 2.98, 2.98, 2.98, 2.98]}, "next_atom_beyond_those_A": 4.22, "Voronoi_volume_A3": 13.3}, "nearest_atom_to_that_site_now_A": 2.32, "over_the_lowest_form_eV": {"r²SCAN": 2.03}}], "main_hops": [{"hop": 1, "between_forms": ["A", "A"], "atoms_that_move_A": [["Ru", 2.97]], "Ru_at_the_top": {"neighbours_A": {"Al": [2.38, 2.38, 2.38, 2.38]}, "next_atom_beyond_those_A": 3.29, "Voronoi_volume_A3": 17.7, "Bader_charge_e": -1.57}, "top_over_its_two_ends_eV": {"r²SCAN": [2.11, 2.11]}, "top_over_the_lowest_form_eV": {"r²SCAN": 2.11}}], "lowest_route_in_any_direction": {"hops_in_a_repeat": 1, "repeat_A": 2.98, "highest_hop": 1, "migration_barrier_eV": {"r²SCAN": 2.11, "PBEsol": 2.19, "RPBE": 1.96}}}], "at_the_interface": [{"defect": "the Ru vacancy", "searched": {"PET-MAD": {"starts": 808, "forms": 276, "paths": 611}, "r²SCAN": {"forms": 14, "paths": 9}}, "forms": [{"form": "A", "emptiest_Ru_site_before_it_was_emptied": {"height_A": -0.84, "neighbours_A": {"Si": [2.45, 2.54], "Al": [2.56, 2.65, 2.66, 2.69, 2.74, 2.83], "C": [2.6], "Ru": [3.07]}, "next_atom_beyond_those_A": 3.12, "Voronoi_volume_A3": 14.4}, "nearest_atom_to_that_site_now_A": 2.42, "over_the_lowest_form_eV": {"r²SCAN": 0.0}}, {"form": "B", "emptiest_Ru_site_before_it_was_emptied": {"height_A": -1.14, "neighbours_A": {"Si": [2.4], "Al": [2.55, 2.58, 2.58, 2.61, 2.63, 2.68], "Ru": [2.76, 3.01, 3.03, 3.04]}, "next_atom_beyond_those_A": 3.11, "Voronoi_volume_A3": 14.1}, "nearest_atom_to_that_site_now_A": 2.42, "over_the_lowest_form_eV": {"r²SCAN": 0.09}}, {"form": "C", "emptiest_Ru_site_before_it_was_emptied": {"height_A": -1.11, "neighbours_A": {"Si": [2.44, 3.0], "Al": [2.52, 2.56, 2.58, 2.6, 2.66, 2.74], "Ru": [2.76, 3.0, 3.07, 3.07], "C": [3.06]}, "next_atom_beyond_those_A": 3.52, "Voronoi_volume_A3": 14.2}, "nearest_atom_to_that_site_now_A": 2.42, "over_the_lowest_form_eV": {"r²SCAN": 0.44}}, {"form": "D", "emptiest_Ru_site_before_it_was_emptied": {"height_A": -3.35, "neighbours_A": {"Al": [2.46, 2.5, 2.55, 2.57, 2.57, 2.58, 2.59, 2.62], "Ru": [2.92, 2.95, 2.95, 2.96, 3.05, 3.07]}, "next_atom_beyond_those_A": 4.15, "Voronoi_volume_A3": 13.0}, "nearest_atom_to_that_site_now_A": 2.34, "over_the_lowest_form_eV": {"r²SCAN": 0.49}}, {"form": "E", "emptiest_Ru_site_before_it_was_emptied": {"height_A": -3.33, "neighbours_A": {"Al": [2.48, 2.55, 2.56, 2.56, 2.58, 2.59, 2.59, 2.61], "Ru": [2.93, 2.94, 2.97, 2.98, 3.01, 3.02]}, "next_atom_beyond_those_A": 4.15, "Voronoi_volume_A3": 13.0}, "nearest_atom_to_that_site_now_A": 2.34, "over_the_lowest_form_eV": {"r²SCAN": 0.51}}, {"form": "F", "emptiest_Ru_site_before_it_was_emptied": {"height_A": -3.24, "neighbours_A": {"Al": [2.48, 2.54, 2.56, 2.57, 2.61, 2.61, 2.62, 2.63], "Ru": [2.94, 2.94, 2.99, 2.99, 3.02]}, "next_atom_beyond_those_A": 3.47, "Voronoi_volume_A3": 13.3}, "nearest_atom_to_that_site_now_A": 2.39, "over_the_lowest_form_eV": {"r²SCAN": 0.53}}, {"form": "G", "emptiest_Ru_site_before_it_was_emptied": {"height_A": -3.32, "neighbours_A": {"Al": [2.46, 2.54, 2.57, 2.58, 2.58, 2.59, 2.59, 2.6], "Ru": [2.93, 2.95, 2.95, 3.01, 3.03, 3.13]}, "next_atom_beyond_those_A": 4.14, "Voronoi_volume_A3": 13.1}, "nearest_atom_to_that_site_now_A": 2.3, "over_the_lowest_form_eV": {"r²SCAN": 0.66}}, {"form": "H", "emptiest_Ru_site_before_it_was_emptied": {"height_A": -3.25, "neighbours_A": {"Al": [2.43, 2.49, 2.57, 2.57, 2.59, 2.6, 2.61, 2.61]}, "next_atom_beyond_those_A": 2.94, "Voronoi_volume_A3": 13.2}, "nearest_atom_to_that_site_now_A": 2.3, "over_the_lowest_form_eV": {"r²SCAN": 0.7}}, {"form": "I", "emptiest_Ru_site_before_it_was_emptied": {"height_A": -3.23, "neighbours_A": {"Al": [2.48, 2.51, 2.56, 2.56, 2.6, 2.61, 2.61, 2.63]}, "next_atom_beyond_those_A": 2.96, "Voronoi_volume_A3": 13.3}, "nearest_atom_to_that_site_now_A": 2.36, "over_the_lowest_form_eV": {"r²SCAN": 0.72}}, {"form": "J", "emptiest_Ru_site_before_it_was_emptied": {"height_A": -3.32, "neighbours_A": {"Al": [2.47, 2.49, 2.54, 2.56, 2.57, 2.58, 2.58, 2.59], "Ru": [2.95, 2.96, 2.98, 3.02, 3.04, 3.07]}, "next_atom_beyond_those_A": 4.13, "Voronoi_volume_A3": 12.9}, "nearest_atom_to_that_site_now_A": 2.33, "over_the_lowest_form_eV": {"r²SCAN": 0.74}}, {"form": "K", "emptiest_Ru_site_before_it_was_emptied": {"height_A": -3.29, "neighbours_A": {"Al": [2.43, 2.54, 2.55, 2.56, 2.58, 2.59, 2.61, 2.61]}, "next_atom_beyond_those_A": 2.91, "Voronoi_volume_A3": 13.1}, "nearest_atom_to_that_site_now_A": 2.27, "over_the_lowest_form_eV": {"r²SCAN": 0.75}}, {"form": "L", "emptiest_Ru_site_before_it_was_emptied": {"height_A": -3.29, "neighbours_A": {"Al": [2.53, 2.55, 2.57, 2.57, 2.58, 2.58, 2.59, 2.6], "Ru": [2.94, 2.97, 3.0, 3.0, 3.01, 3.09]}, "next_atom_beyond_those_A": 4.16, "Voronoi_volume_A3": 13.2}, "nearest_atom_to_that_site_now_A": 2.52, "over_the_lowest_form_eV": {"r²SCAN": 0.77}}, {"form": "M", "emptiest_Ru_site_before_it_was_emptied": {"height_A": -3.24, "neighbours_A": {"Al": [2.52, 2.54, 2.54, 2.56, 2.59, 2.6, 2.6, 2.65], "Ru": [2.96, 2.98, 2.99, 3.0, 3.01, 3.16]}, "next_atom_beyond_those_A": 4.17, "Voronoi_volume_A3": 13.3}, "nearest_atom_to_that_site_now_A": 2.47, "over_the_lowest_form_eV": {"r²SCAN": 0.78}}], "main_hops": [{"hop": 1, "between_forms": ["K", "I"], "atoms_that_move_A": [["Ru", 2.92], ["Ru", 2.85]], "Ru_at_the_top": {"height_A": -3.2, "neighbours_A": {"Al": [2.5, 2.51, 2.51, 2.53, 2.59, 2.6, 2.67, 2.68], "Ru": [3.0, 3.02, 3.02, 3.06, 3.24, 3.25]}, "next_atom_beyond_those_A": 4.15, "Voronoi_volume_A3": 13.6, "Bader_charge_e": -2.35, "moment_muB": -0.0}, "top_over_its_two_ends_eV": {"r²SCAN": [1.91, 1.94]}, "top_over_the_lowest_form_eV": {"r²SCAN": 2.66}}, {"hop": 2, "between_forms": ["J", "F"], "atoms_that_move_A": [["Ru", 3.03], ["Ru", 2.92]], "Ru_at_the_top": {"height_A": -3.24, "neighbours_A": {"Al": [2.5, 2.57, 2.58, 2.58, 2.58, 2.59, 2.6, 2.6]}, "next_atom_beyond_those_A": 2.87, "Voronoi_volume_A3": 13.5, "Bader_charge_e": -2.34, "moment_muB": -0.0}, "top_over_its_two_ends_eV": {"r²SCAN": [1.99, 2.21]}, "top_over_the_lowest_form_eV": {"r²SCAN": 2.74}}, {"hop": 3, "between_forms": ["L", "D"], "atoms_that_move_A": [["Ru", 2.97], ["Ru", 2.95]], "Ru_at_the_top": {"height_A": -4.33, "neighbours_A": {"Al": [2.38, 2.38, 2.38, 2.38]}, "next_atom_beyond_those_A": 3.25, "Voronoi_volume_A3": 17.5, "Bader_charge_e": -1.58, "moment_muB": -0.01}, "top_over_its_two_ends_eV": {"r²SCAN": [2.05, 2.32]}, "top_over_the_lowest_form_eV": {"r²SCAN": 2.81}}, {"hop": 4, "between_forms": ["M", "H"], "atoms_that_move_A": [["Ru", 2.94], ["Ru", 2.91]], "Ru_at_the_top": {"height_A": -4.33, "neighbours_A": {"Al": [2.37, 2.38, 2.41, 2.42]}, "next_atom_beyond_those_A": 3.19, "Voronoi_volume_A3": 17.8, "Bader_charge_e": -1.56, "moment_muB": 0.01}, "top_over_its_two_ends_eV": {"r²SCAN": [2.05, 2.13]}, "top_over_the_lowest_form_eV": {"r²SCAN": 2.83}}], "lowest_route_along_[001]": {"hops_in_a_repeat": 9, "repeat_A": {"[001]": 2.98, "[1-10]": 33.75}, "highest_hop": 4, "migration_barrier_eV": {"r²SCAN": 2.83, "PBEsol": 2.91, "RPBE": 2.66}}, "lowest_route_along_[1-10]": {"hops_in_a_repeat": 9, "repeat_A": {"[001]": 2.98, "[1-10]": 33.75}, "highest_hop": 4, "migration_barrier_eV": {"r²SCAN": 2.83, "PBEsol": 2.91, "RPBE": 2.66}}}], "result": {"in the perfect crystal": {"migration_barrier_eV": {"r²SCAN": 2.11, "PBEsol": 2.19, "RPBE": 1.96}}, "along [001]": {"migration_barrier_eV": {"r²SCAN": 2.83, "PBEsol": 2.91, "RPBE": 2.66}}, "along [1-10]": {"migration_barrier_eV": {"r²SCAN": 2.83, "PBEsol": 2.91, "RPBE": 2.66}}, "segregation_energy_eV_negative_if_bound": {"r²SCAN": -0.92, "PBEsol": -0.92, "RPBE": -0.88}, "easiest_top_over_the_lowest_state_in_the_perfect_crystal_eV": {"r²SCAN": 1.91, "PBEsol": 1.99, "RPBE": 1.78}, "easiest_direction_less_the_perfect_crystal_eV": {"r²SCAN": 0.72, "PBEsol": 0.72, "RPBE": 0.69}, "agreement": "The methods agree on the sign. In r²SCAN, PBEsol and RPBE the migration barrier is higher along the interface. They span 0.03 eV, or 4% of the largest.", "with_the_segregation_energy_counted": {"about": "That difference plus the segregation energy is the change in the activation energy of the flux that this defect carries, while it's dilute and in equilibrium with the perfect crystal. A strongly bound one soon fills its sites, and then gains less. Another defect may carry more.", "easiest_direction_less_the_perfect_crystal_eV": {"r²SCAN": -0.19, "PBEsol": -0.2, "RPBE": -0.18}, "agreement": "The methods agree on the sign. In r²SCAN, PBEsol and RPBE that flux has a lower activation energy along the interface. They span 0.02 eV, or 10% of the largest."}, "log10_rates": {"about": "The common logarithm of (kT/h) exp(−E/kT), per second, with that migration barrier as E. The prefactor is assumed, and entropies and correlation are left out, so it may be off by a few powers of ten. It's for a defect that is already there.", "at_100_C": {"easiest direction": {"r²SCAN": -25.3, "PBEsol": -26.4, "RPBE": -23.0, "spread": 3.4}, "perfect crystal": {"r²SCAN": -15.6, "PBEsol": -16.7, "RPBE": -13.6, "spread": 3.1}}, "at_400_C": {"easiest direction": {"r²SCAN": -8.0, "PBEsol": -8.6, "RPBE": -6.8, "spread": 1.8}, "perfect crystal": {"r²SCAN": -2.7, "PBEsol": -3.2, "RPBE": -1.5, "spread": 1.7}}}}, "structures": {"of": "the Ru vacancy, at the interface, relaxed in r²SCAN", "cell_A": [[-8.9482, 8.4365, 0.0], [-5.9655, -12.6547, 0.0], [-0.5415, -0.1772, 22.9711]], "interface_at_z_A": 11.49, "symbols": "Al Al Al Al Al Al Al Al Al Al Al Al Al Si Si Si Si Si Si Si Si Si Si Si Si Si Si Si Si Si Si Si Si C C C C C C C C C C C C C C C C C C C C Ru Ru Ru Ru Ru Ru Ru Ru Ru Ru Ru Ru Ru Al Al Al Al Al Al Al Al Al Al Al Al Al Al Al Al Al Al Al Al Al Al Al Al Al Al Al Al Al Al Al Al Al Al Al Al Al Al Al Al Al Al Al Al Al Al Al Al Al Al Al Al Al Al Al Al Al Al Al Al Al Al Al Al Al Si Si Si Si Si Si Si Si Si Si Si Si Si Si Si Si Si Si Si Si C C C C C C C C C C C C C C C C C C C C Si Si Si Si Si Si Si Si Si Si Si Si Si Si Si Si Si Si Si Si C C C C C C C C C C C C C C C C C C C C Si Si Si Si Si Si Si Si Si Si Si Si Si Si Si Si Si Si Si Si C C C C C C C C C C C C C C C C C C C C Ru Ru Ru Ru Ru Ru Ru Ru Ru Ru Ru Ru Ru Ru Ru Ru Ru Ru Ru Ru Ru Ru Ru Ru Ru Ru Ru Ru Ru Ru Ru Ru Ru Ru Ru Ru Ru Ru Ru Ru Ru Ru Ru Ru Ru Ru Ru Ru Ru Ru Ru Ru Ru Ru Ru Ru Ru Ru Ru Ru Ru Ru Ru Ru", "lowest_form_A": [[4.0, 2.0, 22.81], [3.91, 6.07, 22.73], [6.94, -2.29, 22.86], [7.03, 1.98, 22.83], [7.07, 6.16, 22.79], [6.97, 10.38, 22.79], [9.92, -2.25, 22.89], [9.95, 1.86, 22.8], [10.06, 6.24, 22.85], [3.98, -2.22, 22.8], [12.89, 1.96, 22.82], [7.03, -6.48, 22.89], [0.99, 1.92, 22.87], [4.41, 6.72, 20.15], [10.4, -2.6, 20.2], [5.14, 9.6, 20.2], [11.1, 0.33, 20.18], [8.13, -0.46, 20.19], [-0.07, -0.06, 20.18], [11.87, 3.26, 20.25], [8.86, 2.47, 20.21], [5.89, 1.64, 20.21], [9.65, -5.54, 20.23], [6.62, -6.36, 20.2], [9.64, 5.47, 20.21], [6.62, 4.6, 20.21], [3.66, 3.75, 20.2], [7.4, -3.44, 20.25], [4.38, -4.24, 20.2], [7.38, 7.55, 20.23], [5.14, -1.35, 20.23], [2.13, -2.16, 20.19], [2.94, 0.76, 20.23], [11.64, -1.34, 20.79], [8.68, -2.14, 20.94], [12.36, 1.54, 20.82], [9.38, 0.8, 20.83], [6.4, -0.06, 20.77], [13.06, 4.59, 20.89], [10.1, 3.76, 20.86], [7.15, 2.91, 20.88], [4.17, 2.05, 20.76], [7.91, -5.15, 20.81], [10.87, 6.75, 20.86], [7.9, 5.81, 20.84], [4.9, 5.03, 20.8], [1.95, 4.15, 20.78], [5.67, -3.04, 20.84], [8.62, 8.82, 20.77], [5.66, 7.93, 20.79], [3.4, -0.95, 20.83], [6.34, 10.91, 20.83], [1.18, 1.15, 20.88], [2.56, -0.13, 22.76], [2.34, 4.07, 22.87], [5.43, -4.34, 22.7], [5.54, -0.12, 22.68], [5.48, 4.14, 22.74], [5.53, 8.17, 22.89], [8.44, -4.4, 22.74], [8.53, -0.26, 22.64], [8.54, 4.11, 22.5], [8.48, 8.36, 22.82], [11.59, -0.19, 22.7], [11.43, 4.07, 22.62], [-0.46, -0.21, 22.61], [4.58, 4.23, 1.9], [4.46, 8.47, 1.95], [7.54, 0.03, 1.83], [7.54, 4.24, 1.86], [7.57, 8.46, 1.99], [1.56, 0.01, 1.9], [10.53, 0.01, 1.84], [10.5, 4.23, 1.85], [4.59, -4.2, 1.91], [4.51, 0.04, 1.91], [13.52, 4.22, 1.89], [7.5, -4.2, 1.86], [10.44, -4.21, 1.98], [4.54, 6.34, 4.01], [13.49, 2.11, 4.0], [7.54, 2.13, 3.98], [7.51, 6.34, 3.97], [7.51, 10.55, 4.0], [1.55, 2.12, 4.03], [10.52, 2.13, 4.0], [10.51, 6.33, 4.0], [4.54, -2.09, 4.01], [4.54, 2.13, 3.99], [7.54, -6.33, 4.03], [7.51, -2.09, 4.01], [10.51, -2.1, 4.04], [4.54, 8.44, 6.11], [13.5, 4.22, 6.11], [7.53, 4.22, 6.07], [7.51, 8.45, 6.07], [1.54, 0.01, 6.11], [10.49, -4.2, 6.1], [10.51, 4.22, 6.07], [4.55, -4.22, 6.08], [4.55, 0.01, 6.06], [4.56, 4.24, 6.08], [7.53, -4.22, 6.11], [7.54, 0.01, 6.07], [10.5, -0.0, 6.11], [13.5, 2.1, 8.36], [7.52, -6.35, 8.25], [7.54, 6.33, 8.24], [7.51, 10.58, 8.29], [1.58, 2.12, 8.28], [10.5, -2.11, 8.26], [10.48, 6.33, 8.1], [4.56, -2.11, 8.15], [4.54, 2.15, 8.23], [4.58, 6.34, 8.29], [7.49, -2.12, 8.29], [7.53, 2.1, 8.14], [10.52, 2.05, 8.25], [13.42, 4.24, 10.26], [7.47, -4.31, 10.21], [7.56, 8.48, 10.21], [1.68, 0.1, 10.19], [10.43, -4.22, 10.27], [10.45, -0.11, 10.18], [4.51, -4.22, 10.1], [4.59, 0.14, 10.2], [4.57, 4.26, 10.18], [4.64, 8.34, 10.24], [7.39, -0.01, 10.19], [7.65, 4.22, 10.19], [10.47, 4.05, 10.28], [9.55, -5.54, 12.58], [6.62, -6.32, 12.6], [10.39, -2.56, 12.61], [7.32, -3.36, 12.66], [4.35, -4.26, 12.68], [11.06, 0.43, 12.66], [8.12, -0.4, 12.69], [5.16, -1.28, 12.58], [2.17, -2.16, 12.56], [11.79, 3.43, 12.7], [8.84, 2.57, 12.58], [5.87, 1.68, 12.62], [2.91, 0.93, 12.62], [-0.09, 0.03, 12.62], [9.56, 5.55, 12.62], [6.57, 4.71, 12.64], [3.6, 3.64, 12.63], [7.3, 7.48, 12.63], [4.51, 6.68, 12.53], [5.1, 9.65, 12.67], [7.84, -5.06, 13.29], [10.85, 6.74, 13.34], [8.62, -2.12, 13.21], [5.6, -2.98, 13.3], [8.57, 8.8, 13.25], [9.35, 0.86, 13.3], [6.38, -0.02, 13.29], [3.4, -0.84, 13.2], [6.39, 10.95, 13.17], [10.07, 3.83, 13.29], [7.12, 2.98, 13.26], [4.18, 2.06, 13.4], [1.16, 1.24, 13.31], [13.09, 4.64, 13.28], [7.85, 5.88, 13.38], [4.82, 4.98, 13.28], [1.87, 4.17, 13.24], [5.61, 8.0, 13.33], [11.65, -1.29, 13.16], [12.32, 1.7, 13.22], [1.89, 4.18, 15.15], [7.85, -5.08, 15.17], [11.61, -1.3, 15.1], [8.62, -2.14, 15.16], [5.62, -2.98, 15.19], [12.32, 1.67, 15.17], [9.35, 0.83, 15.17], [6.38, -0.02, 15.17], [3.39, -0.87, 15.12], [13.08, 4.63, 15.18], [10.09, 3.8, 15.18], [7.11, 2.95, 15.16], [4.15, 2.07, 15.23], [1.15, 1.24, 15.18], [10.85, 6.73, 15.2], [7.86, 5.88, 15.22], [4.86, 5.01, 15.16], [8.59, 8.82, 15.15], [5.61, 7.98, 15.18], [6.37, 10.93, 15.13], [9.11, -3.83, 15.79], [6.13, -4.66, 15.83], [9.87, -0.88, 15.74], [6.89, -1.72, 15.78], [3.88, -2.56, 15.77], [10.6, 2.1, 15.79], [7.62, 1.25, 15.8], [4.64, 0.37, 15.82], [1.65, -0.47, 15.76], [11.36, 5.03, 15.82], [8.37, 4.19, 15.83], [5.39, 3.34, 15.82], [2.4, 2.49, 15.8], [8.36, -6.77, 15.8], [9.11, 7.14, 15.82], [6.11, 6.29, 15.8], [3.13, 5.45, 15.77], [6.86, 9.25, 15.78], [3.87, 8.41, 15.76], [13.58, 2.92, 15.76], [3.14, 5.43, 17.66], [9.12, -3.84, 17.7], [3.88, 8.39, 17.66], [9.87, -0.89, 17.65], [6.89, -1.73, 17.69], [13.58, 2.9, 17.68], [10.6, 2.07, 17.69], [7.62, 1.23, 17.68], [4.64, 0.37, 17.7], [8.37, -6.78, 17.68], [11.36, 5.03, 17.7], [8.37, 4.19, 17.71], [5.39, 3.34, 17.69], [2.41, 2.49, 17.69], [6.14, -4.66, 17.71], [9.12, 7.15, 17.69], [6.13, 6.28, 17.68], [3.88, -2.57, 17.67], [6.87, 9.23, 17.68], [1.65, -0.47, 17.66], [10.36, -2.57, 18.3], [7.4, -3.41, 18.34], [11.1, 0.38, 18.28], [8.14, -0.47, 18.29], [5.14, -1.33, 18.32], [11.85, 3.32, 18.34], [8.88, 2.49, 18.32], [5.9, 1.64, 18.31], [2.9, 0.78, 18.31], [6.64, -6.37, 18.32], [9.63, 5.45, 18.33], [6.64, 4.59, 18.32], [3.66, 3.75, 18.29], [9.63, -5.54, 18.32], [4.4, -4.25, 18.3], [7.38, 7.53, 18.31], [4.39, 6.7, 18.27], [2.14, -2.15, 18.29], [5.14, 9.64, 18.29], [-0.09, -0.04, 18.29], [3.04, 2.16, 1.89], [3.05, 6.32, 1.9], [6.02, -2.06, 1.89], [6.05, 2.13, 1.86], [6.01, 6.4, 1.82], [6.03, 10.54, 1.84], [9.0, -2.09, 1.93], [9.04, 2.13, 1.84], [9.04, 6.34, 1.85], [3.06, -2.09, 1.9], [11.98, 2.15, 1.86], [12.02, 6.31, 1.91], [9.01, -6.33, 1.91], [3.05, 4.24, 4.01], [11.97, 0.01, 4.01], [6.04, 0.02, 3.97], [6.04, 4.25, 3.97], [6.02, 8.45, 4.0], [0.07, -0.0, 4.0], [9.03, 0.02, 3.96], [9.02, 4.23, 3.96], [9.04, 8.45, 4.0], [3.04, 0.01, 4.0], [12.01, 4.22, 3.99], [6.05, -4.22, 3.99], [8.99, -4.21, 4.02], [3.06, 6.34, 6.16], [12.02, 2.11, 6.16], [6.03, 2.12, 6.09], [6.04, 6.35, 6.13], [6.02, 10.54, 6.15], [9.02, -6.32, 6.16], [9.04, 2.1, 6.1], [8.99, 6.33, 6.09], [3.03, -2.09, 6.11], [3.05, 2.12, 6.13], [12.01, 6.31, 6.11], [6.05, -2.1, 6.11], [9.0, -2.11, 6.14], [12.02, -0.01, 8.27], [11.98, 4.17, 8.24], [6.05, 4.25, 8.19], [6.04, 8.46, 8.24], [0.06, -0.03, 8.25], [9.02, -4.17, 8.26], [9.06, 4.19, 8.15], [8.98, 8.46, 8.16], [3.07, 0.01, 8.17], [3.04, 4.26, 8.21], [6.04, -4.23, 8.17], [6.02, -0.0, 8.14], [9.0, -0.06, 8.22], [12.04, 1.83, 10.87], [11.9, 6.29, 10.33], [6.14, 6.28, 10.55], [6.1, 10.76, 10.78], [9.02, -6.36, 10.37], [8.8, -2.09, 10.87], [9.19, 6.28, 10.32], [3.11, -2.09, 10.35], [3.1, 2.21, 10.45], [5.85, -2.1, 10.38], [6.1, 2.15, 10.29], [8.96, 2.06, 10.27]], "top_of_the_easiest_route_A": [[4.0, 2.0, 22.81], [3.91, 6.07, 22.73], [6.94, -2.29, 22.86], [7.03, 1.98, 22.83], [7.07, 6.16, 22.79], [6.97, 10.38, 22.79], [9.92, -2.25, 22.89], [9.95, 1.86, 22.8], [10.06, 6.24, 22.85], [3.98, -2.22, 22.8], [12.89, 1.96, 22.82], [7.03, -6.48, 22.89], [0.99, 1.92, 22.87], [4.41, 6.72, 20.15], [10.4, -2.6, 20.2], [5.14, 9.6, 20.2], [11.1, 0.33, 20.18], [8.13, -0.46, 20.19], [-0.07, -0.06, 20.18], [11.87, 3.26, 20.25], [8.86, 2.47, 20.21], [5.89, 1.64, 20.21], [9.65, -5.54, 20.23], [6.62, -6.36, 20.2], [9.64, 5.47, 20.21], [6.62, 4.6, 20.21], [3.66, 3.75, 20.2], [7.4, -3.44, 20.25], [4.38, -4.24, 20.2], [7.38, 7.55, 20.23], [5.14, -1.35, 20.23], [2.13, -2.16, 20.19], [2.94, 0.76, 20.23], [11.64, -1.34, 20.79], [8.68, -2.14, 20.94], [12.36, 1.54, 20.82], [9.38, 0.8, 20.83], [6.4, -0.06, 20.77], [13.06, 4.59, 20.89], [10.1, 3.76, 20.86], [7.15, 2.91, 20.88], [4.17, 2.05, 20.76], [7.91, -5.15, 20.81], [10.87, 6.75, 20.86], [7.9, 5.81, 20.84], [4.9, 5.03, 20.8], [1.95, 4.15, 20.78], [5.67, -3.04, 20.84], [8.62, 8.82, 20.77], [5.66, 7.93, 20.79], [3.4, -0.95, 20.83], [6.34, 10.91, 20.83], [1.18, 1.15, 20.88], [2.56, -0.13, 22.76], [2.34, 4.07, 22.87], [5.43, -4.34, 22.7], [5.54, -0.12, 22.68], [5.48, 4.14, 22.74], [5.53, 8.17, 22.89], [8.44, -4.4, 22.74], [8.53, -0.26, 22.64], [8.54, 4.11, 22.5], [8.48, 8.36, 22.82], [11.59, -0.19, 22.7], [11.43, 4.07, 22.62], [-0.46, -0.21, 22.61], [4.59, 4.24, 1.91], [4.46, 8.48, 1.95], [7.55, 0.03, 1.83], [7.54, 4.25, 1.86], [7.56, 8.48, 1.98], [1.54, 0.02, 1.9], [10.53, 0.02, 1.85], [10.47, 4.24, 1.82], [4.59, -4.19, 1.91], [4.54, 0.06, 1.88], [13.53, 4.22, 1.89], [7.5, -4.19, 1.87], [10.44, -4.2, 1.99], [4.54, 6.37, 4.02], [13.47, 2.16, 4.01], [7.54, 2.15, 3.98], [7.52, 6.37, 3.99], [7.52, 10.6, 4.0], [1.57, 2.15, 4.02], [10.52, 2.13, 4.01], [10.48, 6.37, 3.99], [4.53, -2.08, 4.02], [4.56, 2.16, 3.98], [7.53, -6.3, 4.02], [7.52, -2.08, 4.02], [10.52, -2.08, 4.04], [4.54, 8.51, 6.16], [13.31, 4.36, 5.96], [7.53, 4.26, 6.08], [7.51, 8.51, 6.11], [1.72, 0.16, 5.98], [10.49, -4.18, 6.12], [10.5, 4.24, 6.05], [4.52, -4.16, 6.07], [4.56, 0.04, 6.04], [4.58, 4.3, 6.1], [7.54, -4.2, 6.11], [7.52, 0.04, 6.06], [10.51, 0.03, 6.11], [13.31, 2.0, 8.54], [7.52, -6.33, 8.19], [7.54, 6.35, 8.24], [7.69, 10.49, 8.43], [1.62, 2.16, 8.26], [10.46, -2.11, 8.3], [10.48, 6.32, 8.12], [4.57, -2.1, 8.16], [4.54, 2.17, 8.25], [4.59, 6.37, 8.31], [7.5, -2.12, 8.26], [7.51, 2.13, 8.12], [10.5, 2.07, 8.23], [13.48, 4.2, 10.21], [7.45, -4.29, 10.18], [7.59, 8.43, 10.22], [1.62, 0.07, 10.14], [10.51, -4.22, 10.27], [10.37, -0.01, 10.17], [4.55, -4.24, 10.13], [4.6, 0.14, 10.19], [4.52, 4.28, 10.23], [4.66, 8.37, 10.25], [7.4, 0.0, 10.18], [7.65, 4.26, 10.18], [10.5, 4.09, 10.26], [9.56, -5.59, 12.58], [6.6, -6.33, 12.58], [10.4, -2.63, 12.61], [7.32, -3.38, 12.64], [4.33, -4.29, 12.68], [11.06, 0.42, 12.66], [8.13, -0.43, 12.68], [5.17, -1.31, 12.58], [2.16, -2.18, 12.58], [11.79, 3.43, 12.7], [8.84, 2.55, 12.58], [5.87, 1.66, 12.63], [2.92, 0.9, 12.61], [-0.1, 0.03, 12.62], [9.55, 5.53, 12.62], [6.58, 4.69, 12.66], [3.6, 3.62, 12.63], [7.3, 7.45, 12.63], [4.51, 6.61, 12.54], [5.11, 9.64, 12.67], [7.85, -5.08, 13.26], [10.84, 6.72, 13.34], [8.63, -2.15, 13.2], [5.6, -3.01, 13.29], [8.56, 8.78, 13.27], [9.36, 0.83, 13.29], [6.39, -0.04, 13.28], [3.4, -0.86, 13.19], [6.38, 10.94, 13.17], [10.07, 3.82, 13.29], [7.12, 2.96, 13.27], [4.18, 2.03, 13.4], [1.17, 1.21, 13.31], [13.09, 4.63, 13.28], [7.85, 5.85, 13.39], [4.83, 4.94, 13.31], [1.87, 4.12, 13.27], [5.59, 7.97, 13.3], [11.63, -1.31, 13.14], [12.32, 1.68, 13.22], [1.89, 4.15, 15.16], [7.86, -5.1, 15.16], [11.61, -1.33, 15.11], [8.62, -2.16, 15.15], [5.62, -3.0, 15.18], [12.31, 1.66, 15.16], [9.35, 0.82, 15.17], [6.38, -0.04, 15.17], [3.4, -0.89, 15.12], [13.08, 4.62, 15.17], [10.08, 3.79, 15.18], [7.12, 2.93, 15.17], [4.15, 2.05, 15.23], [1.16, 1.22, 15.18], [10.85, 6.72, 15.2], [7.86, 5.86, 15.22], [4.87, 4.98, 15.18], [8.59, 8.8, 15.16], [5.61, 7.96, 15.17], [6.37, 10.92, 15.14], [9.11, -3.85, 15.79], [6.14, -4.68, 15.82], [9.88, -0.9, 15.74], [6.89, -1.74, 15.78], [3.88, -2.58, 15.77], [10.6, 2.08, 15.78], [7.63, 1.23, 15.79], [4.65, 0.35, 15.82], [1.65, -0.49, 15.76], [11.36, 5.02, 15.82], [8.37, 4.17, 15.84], [5.4, 3.32, 15.83], [2.4, 2.47, 15.81], [8.37, -6.79, 15.79], [9.11, 7.13, 15.82], [6.11, 6.27, 15.8], [3.13, 5.43, 15.77], [6.86, 9.23, 15.77], [3.87, 8.39, 15.75], [13.58, 2.9, 15.76], [3.14, 5.42, 17.66], [9.12, -3.85, 17.7], [3.88, 8.38, 17.66], [9.87, -0.9, 17.65], [6.89, -1.74, 17.69], [13.58, 2.89, 17.68], [10.6, 2.06, 17.68], [7.63, 1.22, 17.68], [4.64, 0.36, 17.7], [8.37, -6.78, 17.68], [11.36, 5.02, 17.7], [8.37, 4.18, 17.71], [5.39, 3.33, 17.7], [2.41, 2.48, 17.7], [6.14, -4.68, 17.71], [9.12, 7.14, 17.7], [6.13, 6.27, 17.68], [3.88, -2.58, 17.67], [6.87, 9.22, 17.68], [1.66, -0.48, 17.67], [10.36, -2.58, 18.3], [7.4, -3.42, 18.34], [11.1, 0.37, 18.28], [8.14, -0.48, 18.29], [5.15, -1.34, 18.32], [11.85, 3.32, 18.34], [8.88, 2.48, 18.32], [5.91, 1.63, 18.31], [2.9, 0.77, 18.31], [6.64, -6.38, 18.32], [9.63, 5.44, 18.33], [6.64, 4.58, 18.32], [3.66, 3.74, 18.29], [9.63, -5.55, 18.32], [4.4, -4.26, 18.3], [7.38, 7.52, 18.31], [4.39, 6.69, 18.27], [2.14, -2.16, 18.29], [5.13, 9.64, 18.29], [-0.09, -0.05, 18.29], [3.05, 2.17, 1.88], [3.05, 6.32, 1.9], [6.02, -2.05, 1.89], [6.05, 2.14, 1.86], [6.02, 6.4, 1.84], [6.03, 10.54, 1.86], [9.0, -2.08, 1.93], [9.04, 2.13, 1.84], [9.03, 6.36, 1.85], [3.06, -2.07, 1.89], [11.98, 2.16, 1.86], [12.01, 6.32, 1.9], [9.01, -6.33, 1.91], [3.06, 4.26, 4.02], [12.0, 0.04, 4.02], [6.05, 0.04, 3.96], [6.05, 4.28, 3.97], [6.02, 8.49, 4.02], [0.07, 0.02, 4.04], [9.03, 0.03, 3.96], [9.01, 4.25, 3.95], [9.0, 8.48, 4.0], [3.08, 0.04, 3.94], [11.96, 4.24, 3.93], [6.04, -4.19, 3.99], [8.99, -4.2, 4.03], [3.05, 6.38, 6.16], [12.06, 2.14, 6.18], [6.03, 2.15, 6.09], [6.03, 6.42, 6.14], [6.0, 11.56, 7.16], [9.03, -6.36, 6.17], [9.03, 2.13, 6.09], [8.99, 6.36, 6.09], [2.99, -2.04, 6.13], [3.09, 2.21, 6.14], [11.96, 6.39, 6.1], [6.04, -2.08, 6.1], [9.01, -2.09, 6.14], [11.98, -0.04, 8.29], [12.04, 4.16, 8.2], [6.05, 4.27, 8.2], [6.05, 8.56, 8.26], [9.01, -4.2, 8.27], [9.07, 4.21, 8.15], [9.02, 8.44, 8.17], [3.04, 0.01, 8.15], [3.06, 4.32, 8.24], [6.03, -4.21, 8.15], [6.01, 0.02, 8.14], [8.97, -0.03, 8.19], [12.01, 1.89, 10.86], [11.98, 6.27, 10.28], [6.15, 6.28, 10.54], [6.1, 10.64, 10.73], [9.02, -6.37, 10.37], [8.84, -2.1, 10.82], [9.19, 6.3, 10.34], [3.14, -2.09, 10.42], [3.08, 2.15, 10.45], [2.95, 6.43, 10.66], [5.88, -2.08, 10.37], [6.1, 2.17, 10.3], [8.93, 2.1, 10.25]]}, "run_times": ["search for forms and paths on the learned potential PET-MAD (315 atoms): 21,041 s on 16 vCPUs (AMD EPYC).", "r²SCAN relaxations of forms, paths and saddles in the DFT code, 29 runs (315 atoms): 142 to 4,190 s each on 16 vCPUs (AMD EPYC, Intel Xeon).", "search for forms and paths on the learned potential PET-MAD, 8 runs (127 to 315 atoms): 3 to 736 s each on 8 vCPUs (AMD EPYC, Intel Xeon).", "r²SCAN single point, with a search for lower electronic states, in the DFT code, 17 runs (315 atoms): 101 to 134 s each on one H100.", "PBEsol stresses of the perfect crystal, for its lattice, in the DFT code (2 atoms): 5 s on 16 vCPUs (AMD EPYC).", "PBEsol single point, with a search for lower electronic states, in the DFT code, 4 runs (128 to 315 atoms): 20 to 39 s each on one H100.", "RPBE stresses of the perfect crystal, for its lattice, in the DFT code (2 atoms): 5 s on 16 vCPUs (AMD EPYC).", "RPBE single point, with a search for lower electronic states, in the DFT code, 3 runs (315 atoms): 36 to 40 s each on one H100.", "r²SCAN single point, with a search for lower electronic states, in the DFT code, 11 runs (127 to 316 atoms): 28 to 113 s each on one H200.", "PBEsol single point, with a search for lower electronic states, in the DFT code, 3 runs (127 to 316 atoms): 18 to 36 s each on one H200.", "RPBE single point, with a search for lower electronic states, in the DFT code, 4 runs (127 to 316 atoms): 21 to 36 s each on one H200.", "r²SCAN relaxations of forms, paths and saddles in the DFT code, 6 runs (127 atoms): 159 to 480 s each on 8 vCPUs (AMD EPYC)."]}